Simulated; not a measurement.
{"series": "Adsorption of single atoms on Ir(111), with a quarter layer of O in fcc hollows (2×2)", "what_changes": "the element", "about": "These values are gathered from the members' own records, and the series may have further members that aren't given here. A pair of members is compared in the methods that have both. The methods disagree on it if two put it in opposite orders, each by more than any stated margin, and it's otherwise too close to tell if one is within that margin. Signs are counted likewise. A percentage is null where the mean size is within the margin. Agreement between methods doesn't show that they're right.", "quantities": [{"quantity": "adsorption energy, in eV", "methods_and_checks": ["Plane-wave PAW DFT, with one adsorbate in a periodic slab's cell. A learned potential proposed the poses, r²SCAN+rVV10 relaxed the best, and the other functionals took its lowest structure, which they relaxed again on metals and left as it was elsewhere, so another form may be lower in them. Each value is for the lowest structure found in which the adsorbate stays whole, counted from the clean slab and the free adsorbate, and is negative for binding. A member that reacted in every start, or in effect in its lowest structure, is missing. Reactions weren't searched for and no barrier was calculated, so a member with no remark on a lower product may be only metastable too. Members can also differ in their cell, as each one's coverage shows, and unlike surfaces in their slab's thickness and in how fully they're ended."], "members": [{"member": "H", "note": "1.0 per nm²; H bonded to the surface's Ir at 1.58 Å; its class is unchecked against measurements", "r²SCAN+rVV10": -2.93, "rev-vdW-DF2": -2.92, "vdW-DF2": -2.73, "RPBE": -2.64}, {"member": "N", "note": "1.0 per nm²; N bonded to the surface's Ir at 1.92 Å; its class is unchecked against measurements", "r²SCAN+rVV10": -4.68, "rev-vdW-DF2": -4.98, "vdW-DF2": -4.42, "RPBE": -4.52}, {"member": "O", "note": "1.0 per nm²; O bonded to the surface's Ir at 2.01 Å; its class is unchecked against measurements", "r²SCAN+rVV10": -4.51, "rev-vdW-DF2": -4.69, "vdW-DF2": -4.09, "RPBE": -4.06}, {"member": "F", "note": "1.0 per nm²; F bonded to the surface's Ir at 1.94 Å; its class is unchecked against measurements", "r²SCAN+rVV10": -3.64, "rev-vdW-DF2": -3.76, "vdW-DF2": -3.51, "RPBE": -3.29}, {"member": "S", "note": "1.0 per nm²; S bonded to the surface's Ir at 2.28 Å; its class is unchecked against measurements", "r²SCAN+rVV10": -5.0, "rev-vdW-DF2": -4.88, "vdW-DF2": -3.9, "RPBE": -4.25}, {"member": "Cl", "note": "1.0 per nm²; Cl bonded to the surface's Ir at 2.29 Å; its class is unchecked against measurements", "r²SCAN+rVV10": -3.07, "rev-vdW-DF2": -2.99, "vdW-DF2": -2.56, "RPBE": -2.44}, {"member": "Br", "note": "1.0 per nm²; Br bonded to the surface's Ir at 2.43 Å; its class is unchecked against measurements", "r²SCAN+rVV10": -2.8, "rev-vdW-DF2": -2.67, "vdW-DF2": -2.28, "RPBE": -2.08}], "agreement": {"margin": 0.05, "all methods": {"on_each_member's_sign": {"agree": 7, "disagree": 0}, "on_each_pair's_order": {"agree": 18, "disagree": 3}}, "rev-vdW-DF2 against r²SCAN+rVV10": {"on_each_member's_sign": {"agree": 7, "disagree": 0}, "on_each_pair's_order": {"agree": 20, "disagree": 1}, "mean_difference": -0.0371, "mean_absolute_difference_as_percent_of_the_mean_size": 3.5, "mean_absolute_difference_in_changes_between_members_as_percent_of_their_mean_size": 18.1}, "vdW-DF2 against r²SCAN+rVV10": {"on_each_member's_sign": {"agree": 7, "disagree": 0}, "on_each_pair's_order": {"agree": 18, "disagree": 3}, "mean_difference": 0.449, "mean_absolute_difference_as_percent_of_the_mean_size": 11.8, "mean_absolute_difference_in_changes_between_members_as_percent_of_their_mean_size": 32.9}, "RPBE against r²SCAN+rVV10": {"on_each_member's_sign": {"agree": 7, "disagree": 0}, "on_each_pair's_order": {"agree": 19, "disagree": 2}, "mean_difference": 0.479, "mean_absolute_difference_as_percent_of_the_mean_size": 12.6, "mean_absolute_difference_in_changes_between_members_as_percent_of_their_mean_size": 25.2}}}]}